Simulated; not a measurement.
{"material": "P2₁2₁2₁ Tl₂S₅(001) on Ia-3 AgSbF₆(100)", "family": "junctions of semiconductors and insulators", "design": {"substrate": "AgSbF6", "film": "Tl2S5", "fit": 1}, "method": "Our DFT code. r²SCAN+rVV10 with PAW at 480 eV and a dipole correction, on two stoichiometric slabs that meet at one interface, in vacuum. A metal's slab is about 12 Å thick, and another's about 18 to 22 Å, or less in the densest crystals. The learned potential PET-MAD, with D3, thins the strained film, relaxes each slab's far face, and searches the placings of a few stored endings. It moves a magnetic metal, and some other magnets, only as a whole, and those thin as a usual metal does. For up to three pairs of endings, DFT then relaxes up to 6 Å on each side of the interface, with the rest of the film rigid, and the same atoms of each slab alone. The values are those of the pair with the highest work of separation less the cost of its two cuts, which is the potential's less what the bare slabs gain in DFT. Band edges are the unstrained bulk crystals' in HSE06, plus spin–orbit shifts from r²SCAN in VASP where an element is as heavy as Cu (in a magnet, only with Se, Br, Te or I). They are lined up by the atoms' potentials in each slab's middle, and followed to the interface along any field there. Where a metal's carriers enter r²SCAN's own bands, they are read just behind the relaxed atoms. The crystals were relaxed once beforehand in VASP's r²SCAN+rVV10, and PET-MAD ranked their faces.", "check_against_measurements": {"summary": "The valence offsets were compared with published measurements on 103 pairs, whatever face was measured, and the conduction offsets on 40, many of them derived from measured gaps. They were 0.91 and 0.93 eV off (root mean square). Half of the valence offsets were within 0.38 eV, but 19 missed by over 1 eV, and the worst by 3.9 eV. Sorted afterwards, those with a face that is said to be made neutral by a partly filled plane, or with a warning of a field, did no better than predicting no change, and those with a gap of over 6 eV were about 1.2 eV off. The work and the dipole are unchecked. About a fifth of the library was added after this comparison: most of its magnets, ordered alloys and semimetals, every crystal of over 24 atoms, and those with Pr, Nd or a noble gas.", "properties": {"valence offset": {"bar": "missed, with a mean error in a change of 0.92 eV, against a bar of 0.35 and 1.76 for predicting no change", "least_change_taken_as_resolved": "0.95 eV"}, "conduction offset": {"bar": "missed, with a mean error in a change of 0.70 eV, against a bar of 0.35 and 1.42 for predicting no change", "least_change_taken_as_resolved": "0.95 eV"}}}, "no_result": "The band edges of bulk Tl₂S₅ couldn't be calculated, so no DFT was run on the interface. The electrons did not reach self-consistency.", "run_times": ["r²SCAN+rVV10 potentials and edges of a bulk crystal in our DFT code, 2 runs (28 to 32 atoms): 9 to 10 s each on 16 vCPUs (AMD EPYC).", "HSE06 band edges of a bulk crystal in our DFT code, 2 runs (28 to 32 atoms): 10 to 12 s each on 60 vCPUs (AMD EPYC).", "structure search with the learned potential PET-MAD and D3 (212 atoms): 948 s on 16 vCPUs (AMD EPYC)."]}